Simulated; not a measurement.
{"property": "how strain changes a point defect's energies", "host": "wurtzite ZnO", "formula": "ZnO", "defect": "Ag on a site of Zn paired with S on a site of O", "symbol": "Ag_Zn–S_O", "method": "Plane-wave PAW DFT, in a supercell of 300 sites with one k-point at Γ, Gaussian smearing of 0.01 eV and no symmetry, at 0 K and without vibrations, dispersion or spin–orbit coupling. Each charge starts from its own lowest site, structure and spin, which a search of many sites, rebonded shapes and random moves had found in r²SCAN and HSE06, without strain and with an older build. HSE06 relaxed the atoms to 0.005 eV/Å without strain, and to 0.01 at each strain of the series. DD-r²SCAN and r²SCAN each moved the atoms again, without strain. Each method has its own lattice and elastic constants, and its cutoff's middle is 510 eV in HSE06, 570 eV in DD-r²SCAN and 570 eV in r²SCAN. DD-r²SCAN is a dielectric-dependent global hybrid on r²SCAN, whose 23.1% of exact exchange is the inverse of r²SCAN's optical permittivity. Each relaxed cell was searched for lower electronic states, with an open shell's net spin held. A strained one starts from the unstrained structure and magnetic order, so another form may come lower under strain. Dipoles come from the stress less the perfect supercell's, averaged over the defect's own symmetry. Charged formation energies have Kumagai and Oba's correction, with r²SCAN's static permittivity and its slope in the strain. Their dipoles take the band edge's own slope, in place of the program's estimated offset.", "known_error": "Against measurements, and as a share of their mean size, HSE06 missed the volumes of 12 dopants in Si, Ge, GaAs and diamond by 20% on average, the pressure shifts of 16 levels in Si, Ge, GaAs and InP by 19%, and the traceless dipoles of 6 defects in Si and diamond by 26%, with every clear sign right. Most of those levels' shifts are largely the band's own. No other host was checked, and so no oxide or nitride.", "definitions": "Strain and stress are positive in tension. The conventional cell's a lies along x and its b in the plane of x and y, and tensors are listed as xx, yy, zz, yz, xz and xy. The elastic dipole is minus the formation energy's slope in the strain, with the atoms' chemical potentials fixed. The relaxation volume is that energy's slope in the pressure, where 1 Å³ is 6.24 meV/GPa. It's the crystal's change of volume at a fixed number of sites. An atom's listed neighbours are only its nearest, and may leave out bonds that are over about a tenth longer. A charged defect's values depend on where its electrons go, and have the Fermi level tied to the valence band's top unless they name the conduction band. Where a strain splits either edge, dipoles and slopes take its mean, while the series takes the highest valence state and the lowest conduction one. Under biaxial strain the crystal is a film on the named plane with a free face, and under uniaxial stress a bar along the named direction with free sides, both by linear elasticity. Slopes are for the printed orientation under each equivalent plane or direction. The series takes at each sign the one that lowers the energy most, as if the defect could turn. Each charge is oriented and turned by itself, so the difference of two charges' printed slopes needn't be a level's. The values hold only for the printed form and its copies under the host's symmetry. Any form on an unlike site or along an unlike bond (basal instead of along c, or the reverse) wasn't strained, though it can lie close in energy and have slopes of the other sign.", "notes": ["By the search it can also take the charge +5, at which it wasn't strained."], "host_crystal": {"space_group": "P6_3mc", "a_b_c_Å": {"HSE06": [3.249, 3.249, 5.221], "DD-r²SCAN": [3.226, 3.226, 5.176], "r²SCAN": [3.236, 3.236, 5.211]}, "volume_per_atom_Å3": {"HSE06": 11.94, "DD-r²SCAN": 11.66, "r²SCAN": 11.81}, "bulk_modulus_GPa": {"HSE06": 145, "DD-r²SCAN": 158, "r²SCAN": 150}, "elastic_constants_in_HSE06_GPa": {"C11": 213, "C12": 121, "C13": 105, "C33": 219, "C44": 43, "C66": 46}, "band_gap_eV": {"HSE06": 2.52, "DD-r²SCAN": 3.41, "r²SCAN": 1.26}, "gap_under_pressure_meV_per_GPa": {"HSE06": 16.1, "DD-r²SCAN": 15.4, "r²SCAN": 10.3}, "dipole_to_add_per_unit_charge_for_the_conduction_band_in_HSE06_eV": [1.6, 1.6, 3.6, 0.0, 0.0, 0.0]}, "states": [{"charge": 3, "net_spin_μB": 0, "structure_in_HSE06": {"point_group_within_0.1_Å": "1", "in_words": "One S lies between the sites, with 2 O at 1.59 to 1.60 Å. One Ag lies between the sites, with 2 O at 2.26 to 2.37 Å, 1 S at 2.32 Å and 4 Zn at 2.59 to 2.83 Å. A site of Zn, which in the perfect crystal has 4 neighbours at a mean 1.98 Å, is empty, with 2 O at 1.75 to 1.79 Å and 1 O at 2.35 Å from its middle. A site of O, which in the perfect crystal has 4 neighbours at a mean 1.98 Å, is empty, with 3 Zn at 2.44 to 2.61 Å from its middle. The host's other largest moves are Zn by 0.62 Å, Zn by 0.55 Å, Zn by 0.46 Å and O by 0.37 Å.", "nearest_atoms_Å": ["Ag 0.37 -0.94 -0.61", "S -0.14 0.95 0.65", "O 0.59 2.17 -0.07", "O 0.56 0.66 2.06", "O 2.60 -0.68 -0.47", "O 0.71 -3.27 -0.36", "Zn -2.88 0.73 0.48", "Zn -0.98 -2.85 0.50", "Zn -0.95 -0.48 -2.94", "Zn 2.50 -2.45 0.32", "Zn 2.50 -0.54 -2.41"]}, "Bader_charges_and_volumes_in_HSE06": "S +1.33 e and 13.2 Å³; Ag +0.42 e and 18.9 Å³; the perfect host's O -1.31 e and 13.4 Å³; the perfect host's Zn +1.31 e and 10.4 Å³", "elastic_dipole_eV": {"HSE06": [29.3, 28.8, 22.3, 2.3, -2.4, -2.3], "DD-r²SCAN": [29.1, 29.1, 22.0, 2.3, -2.5, -2.2], "r²SCAN": [29.1, 29.1, 23.0, 2.4, -1.9, -1.5]}, "relaxation_volume_Å3": {"HSE06": 29.4, "DD-r²SCAN": 26.9, "r²SCAN": 28.8}, "relaxation_volume_with_the_Fermi_level_at_the_conduction_band_Å3": {"HSE06": 37.2, "DD-r²SCAN": 34.3, "r²SCAN": 33.8}, "slopes_of_the_formation_energy": {"meV_per_%_of_biaxial_strain": {"(0 0 1)": {"HSE06": -368, "DD-r²SCAN": -355, "r²SCAN": -348}}, "meV_per_%_of_strain_under_uniaxial_stress": {"[1 0 0]": {"HSE06": -107, "DD-r²SCAN": -97, "r²SCAN": -91}, "[1 1 0]": {"HSE06": -73, "DD-r²SCAN": -70, "r²SCAN": -73}, "[0 1 0]": {"HSE06": -131, "DD-r²SCAN": -125, "r²SCAN": -110}}}}, {"charge": 0, "net_spin_μB": 1, "structure_in_HSE06": {"point_group_within_0.04_Å": "3m", "in_words": "One Ag has 3 O at 2.20 Å and 1 S at 2.32 Å, and lies 0.46 Å from a site of Zn, which in the perfect crystal has 4 neighbours at a mean 1.98 Å. One S has 3 Zn at 2.28 Å and 1 Ag at 2.32 Å, and lies on a site of O, which in the perfect crystal has 4 neighbours at a mean 1.98 Å. The host's other largest moves are O by 0.33 Å, O by 0.33 Å and O by 0.33 Å. The largest moments, in μB, are 0.36 on Ag and 0.29 on S.", "nearest_atoms_Å": ["Ag 0.00 0.00 -1.16", "S 0.00 0.00 1.16", "O 0.00 2.19 -1.43", "O 1.89 -1.09 -1.43", "O -1.89 -1.09 -1.43", "Zn 0.00 2.13 1.96", "Zn 1.85 -1.07 1.96", "Zn -1.85 -1.07 1.96"]}, "Bader_charges_and_volumes_in_HSE06": "Ag +0.76 e and 16.5 Å³; S -0.77 e and 22.0 Å³", "elastic_dipole_eV": {"HSE06": [18.2, 18.2, 11.9, 0.0, 0.0, 0.0], "DD-r²SCAN": [19.3, 19.3, 12.7, 0.0, 0.0, 0.0], "r²SCAN": [18.2, 18.2, 12.2, 0.0, 0.0, 0.0]}, "relaxation_volume_Å3": {"HSE06": 17.6, "DD-r²SCAN": 17.2, "r²SCAN": 17.2}, "slopes_of_the_formation_energy": {"meV_per_%_of_biaxial_strain": {"(0 0 1)": {"HSE06": -250, "DD-r²SCAN": -256, "r²SCAN": -241}}, "meV_per_%_of_strain_under_uniaxial_stress": {"[1 0 0], [1 1 0], [0 1 0]": {"HSE06": -71, "DD-r²SCAN": -70, "r²SCAN": -63}}}}, {"charge": -1, "net_spin_μB": 0, "structure_in_HSE06": {"point_group_within_0.1_Å": "m", "in_words": "One Ag has 3 O at 2.28 to 2.31 Å, 1 S at 2.44 Å and 2 Zn at 2.91 Å, and lies 0.55 Å from a site of Zn, which in the perfect crystal has 4 neighbours at a mean 1.98 Å. One S has 3 Zn at 2.23 to 2.25 Å and 1 Ag at 2.44 Å, and lies on a site of O, which in the perfect crystal has 4 neighbours at a mean 1.98 Å. The host's other largest moves are O by 0.50 Å, O by 0.40 Å and O by 0.40 Å.", "nearest_atoms_Å": ["Ag 0.99 -0.57 0.42", "S -0.99 0.57 -0.42", "Zn -2.86 -0.43 0.27", "Zn -1.05 2.69 0.27", "Zn -1.04 0.60 -2.67", "O 0.57 -2.57 -0.58", "O 2.52 0.79 -0.58", "O 0.56 -0.33 2.68", "Zn 2.22 -3.20 0.18", "Zn 3.88 -0.33 0.18"]}, "Bader_charges_and_volumes_in_HSE06": "Ag +0.50 e and 17.8 Å³; S -0.98 e and 22.8 Å³", "elastic_dipole_eV": {"HSE06": [15.2, 15.8, 16.4, 0.4, -0.7, 0.5], "DD-r²SCAN": [16.0, 16.5, 17.0, 0.4, -0.7, 0.5], "r²SCAN": [14.4, 14.9, 15.4, 0.4, -0.6, 0.4]}, "relaxation_volume_Å3": {"HSE06": 17.4, "DD-r²SCAN": 16.7, "r²SCAN": 15.9}, "relaxation_volume_with_the_Fermi_level_at_the_conduction_band_Å3": {"HSE06": 14.8, "DD-r²SCAN": 14.3, "r²SCAN": 14.2}, "slopes_of_the_formation_energy": {"meV_per_%_of_biaxial_strain": {"(0 0 1)": {"HSE06": -153, "DD-r²SCAN": -151, "r²SCAN": -137}}, "meV_per_%_of_strain_under_uniaxial_stress": {"[1 0 0], [0 1 0]": {"HSE06": -39, "DD-r²SCAN": -37, "r²SCAN": -33}, "[1 1 0]": {"HSE06": -52, "DD-r²SCAN": -50, "r²SCAN": -43}}}}], "levels": [{"transition": "(+3/0)", "notes": ["These charges' lowest forms are different centres, on unlike sites, along unlike axes or with their parts exchanged. So this level and its shifts hold only if the defect can move from one to the other.", "In r²SCAN it lies outside the gap."], "above_the_valence_band_eV": {"HSE06": 0.77, "DD-r²SCAN": 1.05, "r²SCAN": -0.28}, "growth_of_its_distance_from_the_valence_band_meV_per_GPa": {"HSE06": -25, "DD-r²SCAN": -20, "r²SCAN": -24}, "growth_of_its_distance_from_the_conduction_band_meV_per_GPa": {"HSE06": 41, "DD-r²SCAN": 36, "r²SCAN": 34}}, {"transition": "(0/-1)", "notes": ["These charges' lowest forms are different centres, on unlike sites, along unlike axes or with their parts exchanged. So this level and its shifts hold only if the defect can move from one to the other."], "above_the_valence_band_eV": {"HSE06": 1.57, "DD-r²SCAN": 1.96, "r²SCAN": 0.8}, "growth_of_its_distance_from_the_valence_band_meV_per_GPa": {"HSE06": -1, "DD-r²SCAN": -3, "r²SCAN": -8}, "growth_of_its_distance_from_the_conduction_band_meV_per_GPa": {"HSE06": 17, "DD-r²SCAN": 18, "r²SCAN": 19}}], "agreement_of_the_methods": "Each of the defect's volumes and slopes has 3 methods. Of the 18 that aren't close to zero, they agree on every sign, and their range is a median 10% of the largest size. They agree on the order of the charges' volumes.", "series_in_HSE06": {"hydrostatic_pressure": {"volume_change_%": [-1.5, 0.0, 1.5], "pressure_GPa": [2.25, 0.0, -2.1], "band_gap_eV": [2.559, 2.524, 2.489], "charge_+3": {"change_in_formation_energy_meV": [390, 0, -403], "the_same_at_the_conduction_band_meV": [494, 0, -508], "mean_distance_from_S_to_its_2_nearest_O_Å": [1.597, 1.595, 1.592], "mean_distance_from_Ag_to_its_2_nearest_O_Å": [2.316, 2.312, 2.311]}, "charge_0": {"change_in_formation_energy_meV": [243, 0, -236], "mean_distance_from_Ag_to_its_3_nearest_O_Å": [2.193, 2.203, 2.212], "mean_distance_from_S_to_its_3_nearest_Zn_Å": [2.268, 2.278, 2.288]}, "charge_-1": {"change_in_formation_energy_meV": [237, 0, -234], "mean_distance_from_Ag_to_its_3_nearest_O_Å": [2.277, 2.287, 2.297], "mean_distance_from_S_to_its_3_nearest_Zn_Å": [2.226, 2.233, 2.241]}, "(+3/0)_between_different_centres_above_the_valence_band_eV": [0.721, 0.77, 0.825], "(0/-1)_between_different_centres_above_the_valence_band_eV": [1.568, 1.574, 1.576]}, "biaxial_strain_on_(0 0 1)": {"strain_%": [-2.0, -1.0, 0.0, 1.0, 2.0], "stress_GPa": [-4.88, -2.39, 0.0, 2.27, 4.43], "volume_change_per_unit_strain": 1.04, "band_gap_eV": [2.508, 2.519, 2.524, 2.523, 2.516], "rise_of_the_valence_top_beyond_its_mean_slope_meV": [2, 1, 0, 1, 3], "charge_+3": {"change_in_formation_energy_meV": [684, 356, 0, -382, -790], "the_same_at_the_conduction_band_meV": [636, 340, 0, -385, -814], "mean_distance_from_S_to_its_2_nearest_O_Å": [1.593, 1.594, 1.595, 1.595, 1.594], "mean_distance_from_Ag_to_its_2_nearest_O_Å": [2.304, 2.307, 2.312, 2.32, 2.326]}, "charge_0": {"change_in_formation_energy_meV": [494, 249, 0, -251, -503], "mean_distance_from_Ag_to_its_3_nearest_O_Å": [2.177, 2.189, 2.203, 2.218, 2.234], "mean_distance_from_S_to_its_3_nearest_Zn_Å": [2.262, 2.27, 2.278, 2.287, 2.295]}, "charge_-1": {"change_in_formation_energy_meV": [275, 146, 0, -160, -332], "mean_distance_from_Ag_to_its_3_nearest_O_Å": [2.272, 2.279, 2.287, 2.296, 2.307], "mean_distance_from_S_to_its_3_nearest_Zn_Å": [2.221, 2.227, 2.233, 2.241, 2.25]}, "(+3/0)_between_different_centres_above_the_valence_band_eV": [0.707, 0.734, 0.77, 0.813, 0.865], "(0/-1)_between_different_centres_above_the_valence_band_eV": [1.355, 1.471, 1.574, 1.665, 1.745]}, "uniaxial_stress_along_[1 0 0]_unless_another_is_named": {"strain_%": [-1.0, 0.0, 1.0], "stress_GPa": [-1.33, 0.0, 1.3], "volume_change_per_unit_strain": 0.29, "band_gap_eV": [2.506, 2.524, 2.507], "rise_of_the_valence_top_beyond_its_mean_slope_meV": [17, 0, 16], "charge_+3": {"direction": ["[1 1 0]", null, "[0 1 0]"], "change_in_formation_energy_meV": [119, 0, -91], "the_same_at_the_conduction_band_meV": [65, 0, -142], "mean_distance_from_S_to_its_2_nearest_O_Å": [1.594, 1.595, 1.594], "mean_distance_from_Ag_to_its_2_nearest_O_Å": [2.308, 2.312, 2.319]}, "charge_0": {"change_in_formation_energy_meV": [67, 0, -75], "mean_distance_from_Ag_to_its_3_nearest_O_Å": [2.198, 2.203, 2.206], "mean_distance_from_S_to_its_3_nearest_Zn_Å": [2.275, 2.278, 2.28]}, "charge_-1": {"direction": ["[1 0 0]", null, "[1 1 0]"], "change_in_formation_energy_meV": [19, 0, -70], "mean_distance_from_Ag_to_its_3_nearest_O_Å": [2.285, 2.287, 2.291], "mean_distance_from_S_to_its_3_nearest_Zn_Å": [2.231, 2.233, 2.235]}, "(+3/0)_between_different_centres_above_the_valence_band_eV": [0.752, 0.77, 0.775], "(0/-1)_between_different_centres_above_the_valence_band_eV": [1.526, 1.574, 1.579]}}, "run_times": ["HSE06 relaxation and search for lower states of the perfect supercell, in the DFT code (300 atoms): 42 s on one H200.", "HSE06 relaxation and search for lower states, in the DFT code, 3 runs (300 atoms): 56 to 59 s each on one H100.", "HSE06 relaxations and searches for lower states under strain of the perfect supercell, in the DFT code, 5 runs (300 atoms): 83 to 149 s each on one H200.", "HSE06 relaxations and searches for lower states under strain, in the DFT code, 3 runs (300 atoms): 359 to 462 s each on one H100.", "DD-r²SCAN relaxation and search for lower states of the perfect supercell, in the DFT code (300 atoms): 66 s on one H200.", "DD-r²SCAN relaxation and search for lower states, in the DFT code, 3 runs (300 atoms): 81 to 83 s each on one H100.", "r²SCAN relaxation and search for lower states of the perfect supercell, in the DFT code (300 atoms): 86 s on 32 vCPUs (AMD EPYC).", "r²SCAN relaxation and search for lower states, in the DFT code, 3 runs (300 atoms): 242 to 356 s each on 32 vCPUs (AMD EPYC 9755)."]}